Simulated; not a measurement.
{"material": "P6₃/mmc Ti₃Al(0001) on P-3m1 Ag₂BaS₂(0001)", "family": "metals on semiconductors and insulators", "design": {"substrate": "Ag2BaS2", "film": "Ti3Al", "fit": 1}, "method": "One abrupt interface between two stoichiometric slabs in vacuum, at 0 K, with the film strained to the substrate. Indices are on the axes of each space group's standard setting. Each crystal was relaxed beforehand in r²SCAN+rVV10 in VASP. The learned potential PET-MAD ranked its faces and endings, and with D3 chose the arrangement, and but for magnetic metals and some other magnets set the film's thinning and inner displacements and each slab's far face, which DFT holds as they are. r²SCAN+rVV10 in our DFT code (PAW, 480 eV, dipole correction) relaxed up to 6 Å on each side of the interface, and the same atoms of each slab alone, for up to three pairs of endings. The values are those of the pair with the highest work of separation less the cost of its two cuts, which is the potential's less what the bare slabs gain in DFT. Band edges are those of the unstrained bulk crystals in HSE06, plus any spin–orbit shift from r²SCAN in VASP, lined up by the atoms' potentials in each slab's middle, and followed to the interface along any field there.", "check_against_measurements": {"summary": "The barriers were compared with published measurements on 249 pairs, whatever face was measured and with a pair's two barriers related by its measured gap, and were 0.45 eV off for electrons and 0.53 for holes (root mean square), with the largest misses on wide gaps. Their differences between two substrates under one metal beat predicting none, though for electrons only narrowly without the gaps of over 5 eV, but those between two metals on one substrate didn't: they were 0.44 eV off against 0.38, though 70% of those measured at 0.2 eV or more had the right sign. The works were compared with those of 62 pairs, mostly from liquid drops on ceramics or glass and then raised by 28% (the median by which the solid metals' calculated surface energies exceed their liquids' measured surface tensions), and were 0.76 J/m² too high on average, most of all on nitrides, SiC and diamond, and their differences were worse than predicting none (1.04 against 0.54 J/m²). The dipole is unchecked. Where two metals' barriers were calculated to differ by 0.65 eV or more, the measured difference was typically a third of that, so a ranking of metals is the calculation's, and may not hold in real contacts. The 25 electron barriers that were calculated at 0.6 eV or less, with 1.5 eV or more for holes, were 0.5 eV too low on average. About a fifth of the library was added after this comparison: most of its magnets, ordered alloys and semimetals, every crystal of over 24 atoms, and those with Pr, Nd or a noble gas. Eleven electron barriers with those metals, seven of them Cr's, were then 0.77 eV off, or 0.43 without Cr on BN, which was 2.2 eV too low. Three more were stopped unfinished.", "properties": {"electron barrier": {"bar": "missed, with an error in a change of substrate of 0.63 eV, against a bar of 0.40 and 1.31 for predicting no change", "least_change_taken_as_resolved": "0.65 eV"}, "hole barrier": {"bar": "missed, with an error in a change of substrate of 0.80 eV, against a bar of 0.40 and 1.71 for predicting no change", "least_change_taken_as_resolved": "0.8 eV"}}, "failed": {"a barrier's change between two metals on one substrate": "an error of 0.44 eV, against a bar of 0.40 and 0.38 for predicting no change", "work of separation": "an error in a change of 1.04 J/m², against a bar of 0.45 and 0.54 for predicting no change"}}, "known_limit": "Against measurements of liquid metals on crystals with a gap, this method's works of separation did worse than predicting no change. They are those of ideal, clean faces, and can be many times the measured ones, above all on diamond, SiC and nitrides.", "warnings": ["Nothing tests how far the two crystals would react in time, or whether this interface could be grown. Other faces, endings or oxygen contents can give very different values."], "caution": "Some of these results are doubtful; see the notes after them.", "substrate": {"formula": "Ag2BaS2", "space_group": "P-3m1", "lattice_lengths_A": [4.353, 4.353, 7.203], "face": "(0001)", "cells_in_the_ending": 1, "outer_planes_before_relaxing": "Ag, S at 0.9 Å, Ba at 2.7 Å", "on_the_relaxed_bare_face": "each element's outermost atom lies at a depth of 0.0 Å for Ag, 0.5 Å for S and 2.4 Å for Ba", "hse06_gap_eV": 1.99, "r2scan_rvv10_gap_without_spin_orbit_coupling_eV": 1.36, "spin_orbit_coupling_included": true, "bare_ionisation_energy_eV": 5.6, "bare_electron_affinity_eV": 3.61}, "film": {"formula": "Ti3Al", "space_group": "P6_3/mmc", "lattice_lengths_A": [5.74, 5.74, 4.624], "face": "(0001)", "cells_in_the_ending": 1, "outer_planes_before_relaxing": "Ti₃Al, Ti₃Al at 2.3 Å", "on_the_relaxed_bare_face": "each element's outermost atom lies at a depth of 0.0 Å for Al and 0.1 Å for Ti", "note": "The lattice lengths are the unstrained crystal's, and the bare levels the strained film's.", "bare_work_function_eV": 4.35}, "fit": "4 cells of Ti₃Al(0001) on 7 of Ag₂BaS₂(0001), with [2-1-10] along [5-4-10], in 114.8 Å² and 220 atoms; the film is strained by +0.3% and +0.3% in the plane and −0.1% along its normal", "values": {"electron_barrier_eV": 0.01, "hole_barrier_eV": 1.98, "work_of_separation_J_per_m2": 2.07, "shortest_distance_across_A": 2.44, "interface_dipole_eV": 0.73}, "standard_errors": {"electron_barrier_eV": 0.2, "hole_barrier_eV": 0.2, "interface_dipole_eV": 0.2}, "definitions": {"electron_barrier_eV": "The substrate's conduction edge less the Fermi level.", "hole_barrier_eV": "The Fermi level less the substrate's valence edge.", "work_of_separation_J_per_m2": "The energy to part the interface into two relaxed slabs, with the film still strained.", "shortest_distance_across_A": "The shortest distance between an atom of the substrate and one of the film.", "interface_dipole_eV": "How far joining raises the film's levels against the substrate's, from where a common vacuum level puts them.", "standard_errors": "Rough allowances for tied endings, a field in a slab, charge in r²SCAN's bands or a semimetal's gap on the k-mesh. They aren't statistical, and leave out the method's own error."}, "search": ["the learned potential PET-MAD, with D3's dispersion, relaxed 32 placings, and has a work of separation of 2.16 J/m² for this one", "Ag₂BaS₂ ends, before relaxing and in one cell of its face, in Ag, S at 0.9 Å, Ba at 2.7 Å", "Ti₃Al ends, before relaxing and in one cell of its face, in Ti₃Al, Ti₃Al at 2.3 Å"], "other_endings": [], "bonding": "shortest distance across 2.44 Å (Ti–S, the film's atom first); contacts within 1.17 times their covalent radii and 0.7 Å of both atoms' shortest: Ti–S 10.4 per nm² at 2.44–2.66 Å, Al–Ag 3.5 per nm² at 2.49–2.54 Å, Ti–Ag 14.8 per nm² at 2.67–3.14 Å", "structure": {"cell_A": [[-2.176, 11.308, 0.0], [-8.705, -7.539, 0.0], [0.0, 0.0, 51.84]], "symbols": "Ag S Ba S Ag Ag S Ba S Ag Ag S Ba S Ag Ag S Ba S Ag Ag S Ba S Ag Ag S Ba S Ag Ag S Ba S Ag Ag S Ba S Ag Ag S Ba S Ag Ag S Ba S Ag Ag S Ba S Ag Ag S Ba S Ag Ag S Ba S Ag Ag S Ba S Ag Ag S Ba S Ag Ag S Ba S Ag Ag S Ba S Ag Ag S Ba S Ag Ag S Ba S Ag Ag S Ba S Ag Ag S Ba S Ag Ag S Ba S Ag Ag S Ba S Ag Ag S Ba S Ag Ag S Ba S Ag Ag S Ba S Ag Ag S Ba S Ag Ag S Ba S Ag Ti Ti Ti Al Ti Ti Ti Al Ti Ti Ti Al Ti Ti Ti Al Ti Ti Ti Al Ti Ti Ti Al Ti Ti Ti Al Ti Ti Ti Al Ti Ti Ti Al Ti Ti Ti Al Ti Ti Ti Al Ti Ti Ti Al Ti Ti Ti Al Ti Ti Ti Al Ti Ti Ti Al Ti Ti Ti Al Ti Ti Ti Al Ti Ti Ti Al Ti Ti Ti Al Ti Ti Ti Al", "substrate_atoms": 140, "positions_from_the_learned_potential_A": [[-4.35, -2.51, 6.81], [-6.53, -1.26, 7.28], [-6.53, -3.77, 9.21], [-4.35, -2.51, 11.05], [-6.53, -1.26, 11.94], [-4.35, -2.51, 13.72], [-6.53, -1.26, 14.59], [-6.53, -3.77, 16.43], [-4.35, -2.51, 18.27], [-6.53, -1.26, 19.14], [-4.35, -2.51, 20.92], [-6.53, -1.26, 21.79], [-6.53, -3.77, 23.63], [-4.35, -2.51, 25.48], [-6.53, -1.26, 26.34], [-4.35, -2.51, 28.12], [-6.57, -1.3, 29.09], [-6.52, -3.64, 31.25], [-5.93, 7.4, 33.83], [-4.86, -0.95, 33.65], [-6.53, 1.26, 6.81], [-8.7, 2.51, 7.28], [-8.7, 0.0, 9.21], [-6.53, 1.26, 11.05], [-8.71, 2.51, 11.94], [-6.53, 1.26, 13.72], [-8.71, 2.51, 14.59], [-8.71, 0.0, 16.43], [-6.53, 1.26, 18.27], [-8.71, 2.51, 19.14], [-6.53, 1.26, 20.92], [-8.71, 2.51, 21.79], [-8.71, 0.0, 23.63], [-6.53, 1.26, 25.48], [-8.71, 2.51, 26.34], [-6.53, 1.26, 28.12], [-8.55, 2.38, 29.03], [-8.64, -0.0, 31.12], [-7.75, 1.15, 34.0], [-9.82, 3.0, 33.67], [-2.17, 1.26, 6.81], [-4.35, 2.51, 7.28], [-4.35, 0.0, 9.21], [-2.17, 1.26, 11.05], [-4.35, 2.51, 11.94], [-2.18, 1.26, 13.72], [-4.35, 2.51, 14.59], [-4.35, 0.0, 16.43], [-2.18, 1.26, 18.27], [-4.35, 2.51, 19.14], [-2.18, 1.26, 20.92], [-4.35, 2.51, 21.79], [-4.35, 0.0, 23.63], [-2.18, 1.26, 25.48], [-4.35, 2.51, 26.34], [-2.18, 1.26, 28.12], [-4.24, 2.6, 29.04], [-4.29, 0.02, 30.53], [-2.06, 1.24, 32.0], [-3.95, 1.71, 33.59], [-4.35, 5.02, 6.81], [-6.53, 6.28, 7.28], [-6.53, 3.77, 9.21], [-4.35, 5.02, 11.05], [-6.53, 6.28, 11.94], [-4.35, 5.03, 13.72], [-6.53, 6.28, 14.59], [-6.53, 3.77, 16.43], [-4.35, 5.03, 18.27], [-6.53, 6.28, 19.14], [-4.35, 5.03, 20.92], [-6.53, 6.28, 21.79], [-6.53, 3.77, 23.63], [-4.35, 5.03, 25.48], [-6.53, 6.28, 26.34], [-4.35, 5.03, 28.12], [-6.61, 6.21, 29.12], [-6.47, 3.63, 30.86], [-3.64, 4.55, 33.81], [-7.33, 5.12, 33.8], [-8.7, 5.02, 6.81], [-8.7, -5.03, 7.28], [-10.88, 3.77, 9.21], [-8.7, 5.02, 11.05], [-8.71, -5.03, 11.94], [-8.71, 5.03, 13.72], [-8.71, -5.03, 14.59], [0.0, 0.0, 16.43], [-8.71, 5.03, 18.27], [-8.71, -5.03, 19.14], [-8.71, 5.03, 20.92], [-8.71, -5.03, 21.79], [0.0, 0.0, 23.63], [-8.71, 5.03, 25.48], [-8.71, -5.03, 26.34], [-8.71, 5.03, 28.12], [-8.66, -4.85, 29.06], [-2.19, 11.28, 30.31], [-8.88, 4.89, 32.01], [-8.88, -5.84, 33.67], [-8.7, -2.51, 6.81], [-2.17, 6.28, 7.28], [-2.17, 3.77, 9.21], [-8.7, -2.51, 11.05], [-2.18, 6.28, 11.94], [-8.71, -2.51, 13.72], [-2.18, 6.28, 14.59], [-2.18, 3.77, 16.43], [-8.71, -2.51, 18.27], [-2.18, 6.28, 19.14], [-8.71, -2.51, 20.92], [-2.18, 6.28, 21.79], [-2.18, 3.77, 23.63], [-8.71, -2.51, 25.48], [-2.18, 6.28, 26.34], [-8.71, -2.51, 28.12], [-2.2, 6.35, 29.13], [-2.03, 3.97, 31.08], [-8.69, -2.39, 33.61], [-2.33, 6.99, 33.64], [-2.17, 8.79, 6.81], [-2.17, -1.26, 7.28], [-4.35, 7.54, 9.21], [-2.17, 8.79, 11.05], [-2.18, -1.26, 11.94], [-2.18, 8.8, 13.72], [-2.18, -1.26, 14.59], [-4.35, 7.54, 16.43], [-2.18, 8.8, 18.27], [-2.18, -1.26, 19.14], [-2.18, 8.8, 20.92], [-2.18, -1.26, 21.79], [-4.35, 7.54, 23.63], [-2.18, 8.8, 25.48], [-2.18, -1.26, 26.34], [-2.18, 8.8, 28.12], [-2.26, -1.41, 28.92], [-4.52, 7.5, 30.9], [-2.35, 8.93, 32.13], [-2.01, -0.86, 33.58], [-1.69, 5.01, 44.92], [-8.36, -0.76, 44.93], [-7.84, -3.4, 44.93], [-2.34, 7.82, 45.03], [-9.43, 0.6, 42.71], [-2.86, 6.28, 42.71], [-3.4, 9.07, 42.71], [-8.86, -2.22, 42.65], [-1.75, 5.01, 40.37], [-8.32, -0.69, 40.37], [-7.79, -3.46, 40.37], [-2.33, 7.83, 40.37], [-9.44, 0.55, 38.07], [-2.89, 6.23, 38.03], [-3.43, 9.07, 38.08], [-8.87, -2.22, 37.94], [-1.8, 5.0, 35.58], [-8.38, -0.71, 35.52], [-7.88, -3.52, 35.61], [-2.36, 7.86, 35.94], [-2.78, 10.67, 44.92], [-9.44, 4.9, 44.93], [-8.93, 2.25, 44.93], [-1.25, 2.17, 45.03], [-8.34, -5.06, 42.71], [-1.78, 0.62, 42.71], [-2.31, 3.41, 42.71], [-9.95, 3.43, 42.65], [-2.84, 10.66, 40.37], [-9.41, 4.97, 40.37], [-8.88, 2.2, 40.37], [-1.24, 2.17, 40.37], [-8.32, -5.06, 38.07], [-1.78, 0.64, 38.1], [-2.28, 3.43, 38.04], [-9.93, 3.43, 38.13], [-2.78, 10.7, 35.95], [-9.39, 4.95, 35.87], [-8.8, 2.18, 35.97], [-1.28, 2.15, 35.87], [-6.05, 1.25, 44.92], [-4.0, 3.01, 44.93], [-3.49, 0.36, 44.93], [-6.69, 4.05, 45.03], [-5.07, 4.37, 42.71], [-7.22, 2.51, 42.71], [-7.75, 5.3, 42.71], [-4.51, 1.54, 42.65], [-6.1, 1.24, 40.37], [-3.97, 3.08, 40.37], [-3.44, 0.31, 40.37], [-6.68, 4.06, 40.37], [-5.06, 4.42, 38.07], [-7.14, 2.51, 38.08], [-7.75, 5.28, 38.13], [-4.51, 1.53, 38.06], [-6.01, 1.18, 35.67], [-4.01, 3.14, 35.86], [-3.41, 0.23, 35.87], [-6.66, 4.04, 35.93], [-7.13, 6.9, 44.92], [-5.09, 8.67, 44.93], [-4.58, 6.02, 44.93], [-5.6, -1.6, 45.03], [-3.98, -1.29, 42.71], [-6.13, -3.14, 42.71], [-6.66, -0.36, 42.71], [-5.59, 7.2, 42.65], [-7.19, 6.89, 40.37], [-5.06, 8.74, 40.37], [-4.53, 5.97, 40.37], [-5.59, -1.6, 40.37], [-4.02, -1.31, 38.07], [-6.18, -3.16, 38.09], [-6.72, -0.31, 38.02], [-5.59, 7.21, 38.01], [-5.09, -4.4, 35.84], [-5.09, 8.76, 35.67], [-4.61, 6.01, 35.56], [-5.69, -1.64, 35.92]], "relaxed_positions_A": [[-4.35, -2.51, 6.81], [-6.53, -1.26, 7.28], [-6.53, -3.77, 9.21], [-4.35, -2.51, 11.05], [-6.53, -1.26, 11.94], [-4.35, -2.51, 13.72], [-6.53, -1.26, 14.59], [-6.53, -3.77, 16.43], [-4.35, -2.51, 18.27], [-6.53, -1.26, 19.14], [-4.35, -2.51, 20.92], [-6.53, -1.26, 21.79], [-6.53, -3.77, 23.63], [-4.35, -2.51, 25.48], [-6.53, -1.26, 26.34], [-4.35, -2.51, 28.12], [-6.57, -1.3, 29.05], [-6.52, -3.64, 31.25], [-5.86, 7.31, 33.84], [-4.78, -1.11, 33.66], [-6.53, 1.26, 6.81], [-8.7, 2.51, 7.28], [-8.7, 0.0, 9.21], [-6.53, 1.26, 11.05], [-8.71, 2.51, 11.94], [-6.53, 1.26, 13.72], [-8.71, 2.51, 14.59], [-8.71, 0.0, 16.43], [-6.53, 1.26, 18.27], [-8.71, 2.51, 19.14], [-6.53, 1.26, 20.92], [-8.71, 2.51, 21.79], [-8.71, 0.0, 23.63], [-6.53, 1.26, 25.48], [-8.71, 2.51, 26.34], [-6.53, 1.26, 28.12], [-8.56, 2.4, 29.0], [-8.65, -0.01, 31.11], [-7.78, 1.13, 33.96], [-9.84, 3.08, 33.64], [-2.17, 1.26, 6.81], [-4.35, 2.51, 7.28], [-4.35, 0.0, 9.21], [-2.17, 1.26, 11.05], [-4.35, 2.51, 11.94], [-2.18, 1.26, 13.72], [-4.35, 2.51, 14.59], [-4.35, 0.0, 16.43], [-2.18, 1.26, 18.27], [-4.35, 2.51, 19.14], [-2.18, 1.26, 20.92], [-4.35, 2.51, 21.79], [-4.35, 0.0, 23.63], [-2.18, 1.26, 25.48], [-4.35, 2.51, 26.34], [-2.18, 1.26, 28.12], [-4.25, 2.6, 29.01], [-4.29, 0.03, 30.53], [-2.05, 1.27, 32.01], [-4.03, 1.66, 33.54], [-4.35, 5.02, 6.81], [-6.53, 6.28, 7.28], [-6.53, 3.77, 9.21], [-4.35, 5.02, 11.05], [-6.53, 6.28, 11.94], [-4.35, 5.03, 13.72], [-6.53, 6.28, 14.59], [-6.53, 3.77, 16.43], [-4.35, 5.03, 18.27], [-6.53, 6.28, 19.14], [-4.35, 5.03, 20.92], [-6.53, 6.28, 21.79], [-6.53, 3.77, 23.63], [-4.35, 5.03, 25.48], [-6.53, 6.28, 26.34], [-4.35, 5.03, 28.12], [-6.6, 6.22, 29.08], [-6.45, 3.66, 30.88], [-3.62, 4.58, 33.81], [-7.57, 5.12, 33.88], [-8.7, 5.02, 6.81], [-8.7, -5.03, 7.28], [-10.88, 3.77, 9.21], [-8.7, 5.02, 11.05], [-8.71, -5.03, 11.94], [-8.71, 5.03, 13.72], [-8.71, -5.03, 14.59], [0.0, 0.0, 16.43], [-8.71, 5.03, 18.27], [-8.71, -5.03, 19.14], [-8.71, 5.03, 20.92], [-8.71, -5.03, 21.79], [0.0, 0.0, 23.63], [-8.71, 5.03, 25.48], [-8.71, -5.03, 26.34], [-8.71, 5.03, 28.12], [-8.68, -4.88, 29.01], [-2.22, 11.26, 30.31], [-8.87, 4.88, 31.9], [-8.82, -5.7, 33.67], [-8.7, -2.51, 6.81], [-2.17, 6.28, 7.28], [-2.17, 3.77, 9.21], [-8.7, -2.51, 11.05], [-2.18, 6.28, 11.94], [-8.71, -2.51, 13.72], [-2.18, 6.28, 14.59], [-2.18, 3.77, 16.43], [-8.71, -2.51, 18.27], [-2.18, 6.28, 19.14], [-8.71, -2.51, 20.92], [-2.18, 6.28, 21.79], [-2.18, 3.77, 23.63], [-8.71, -2.51, 25.48], [-2.18, 6.28, 26.34], [-8.71, -2.51, 28.12], [-2.18, 6.35, 29.08], [-2.05, 3.96, 31.04], [-8.76, -2.38, 33.59], [-2.38, 6.99, 33.65], [-2.17, 8.79, 6.81], [-2.17, -1.26, 7.28], [-4.35, 7.54, 9.21], [-2.17, 8.79, 11.05], [-2.18, -1.26, 11.94], [-2.18, 8.8, 13.72], [-2.18, -1.26, 14.59], [-4.35, 7.54, 16.43], [-2.18, 8.8, 18.27], [-2.18, -1.26, 19.14], [-2.18, 8.8, 20.92], [-2.18, -1.26, 21.79], [-4.35, 7.54, 23.63], [-2.18, 8.8, 25.48], [-2.18, -1.26, 26.34], [-2.18, 8.8, 28.12], [-2.27, -1.4, 28.9], [-4.5, 7.49, 30.87], [-2.35, 8.92, 32.13], [-1.98, -0.81, 33.59], [-1.7, 5.01, 44.95], [-8.36, -0.76, 44.95], [-7.85, -3.41, 44.96], [-2.34, 7.82, 45.05], [-9.43, 0.6, 42.73], [-2.87, 6.28, 42.73], [-3.4, 9.07, 42.73], [-8.86, -2.22, 42.67], [-1.76, 5.01, 40.39], [-8.33, -0.69, 40.39], [-7.8, -3.46, 40.39], [-2.33, 7.83, 40.39], [-9.42, 0.55, 38.09], [-2.88, 6.23, 38.07], [-3.44, 9.07, 38.09], [-8.86, -2.22, 37.98], [-1.79, 5.03, 35.61], [-8.39, -0.72, 35.52], [-7.89, -3.53, 35.61], [-2.32, 7.85, 35.99], [-2.79, 10.67, 44.95], [-9.45, 4.9, 44.95], [-8.94, 2.25, 44.96], [-1.25, 2.17, 45.05], [-8.34, -5.06, 42.73], [-1.78, 0.62, 42.73], [-2.32, 3.41, 42.73], [-9.95, 3.43, 42.67], [-2.84, 10.66, 40.39], [-9.42, 4.97, 40.39], [-8.89, 2.2, 40.39], [-1.25, 2.17, 40.39], [-8.36, -5.04, 38.09], [-1.79, 0.63, 38.1], [-2.31, 3.43, 38.06], [-9.93, 3.42, 38.15], [-2.78, 10.7, 35.93], [-9.43, 4.97, 35.93], [-8.8, 2.18, 35.93], [-1.3, 2.15, 35.9], [-6.05, 1.24, 44.95], [-4.01, 3.01, 44.95], [-3.5, 0.36, 44.96], [-6.69, 4.05, 45.05], [-5.08, 4.37, 42.73], [-7.22, 2.51, 42.73], [-7.76, 5.3, 42.73], [-4.51, 1.54, 42.67], [-6.11, 1.24, 40.39], [-3.98, 3.08, 40.39], [-3.45, 0.31, 40.39], [-6.69, 4.06, 40.39], [-5.06, 4.42, 38.1], [-7.14, 2.51, 38.1], [-7.76, 5.3, 38.15], [-4.51, 1.53, 38.07], [-6.03, 1.17, 35.66], [-4.01, 3.13, 35.83], [-3.43, 0.24, 35.85], [-6.66, 4.07, 35.98], [-7.14, 6.9, 44.95], [-5.1, 8.67, 44.95], [-4.58, 6.02, 44.96], [-5.6, -1.6, 45.05], [-3.99, -1.29, 42.73], [-6.13, -3.14, 42.73], [-6.67, -0.36, 42.73], [-5.6, 7.2, 42.67], [-7.2, 6.89, 40.39], [-5.06, 8.74, 40.39], [-4.53, 5.97, 40.39], [-5.6, -1.6, 40.39], [-4.0, -1.33, 38.07], [-6.19, -3.18, 38.09], [-6.71, -0.3, 38.04], [-5.58, 7.21, 38.06], [-5.02, -4.41, 35.85], [-5.05, 8.75, 35.69], [-4.54, 6.02, 35.65], [-5.7, -1.64, 35.97]], "largest_force_eV_per_A": 0.062}, "notes_on_the_results": {"warnings": ["The Fermi level has reached r²SCAN's own conduction band, whose carriers hold it back, so the barriers are less sure. The edges are read just behind the relaxed atoms.", "The joined cell has rearranged, moving an atom of S in Ag₂BaS₂ by 2.0 Å, and another search could end elsewhere.", "The crystals have begun to react or mix, and the values include that. These atoms have lost at least half of their shortest bonds to their own crystal, and are bonded to the other: 1 Ag of Ag₂BaS₂ (from S to Al) and 1 S of Ag₂BaS₂ (from Ag to Ti)."]}, "run_times": ["structure search with the learned potential PET-MAD and D3 (220 atoms): 365 s on 16 vCPUs (Intel Xeon).", "r²SCAN+rVV10 potentials and edges of a bulk crystal in our DFT code (5 atoms): 6 s on 16 vCPUs (AMD EPYC).", "HSE06 band edges of a bulk crystal in our DFT code (5 atoms): 7 s on 16 vCPUs (AMD EPYC).", "r²SCAN+rVV10 relaxation of a slab in our DFT code, 3 runs (80 to 220 atoms): 143 to 1,278 s each on 16 vCPUs (AMD EPYC).", "r²SCAN+rVV10 single point of a slab in our DFT code, 2 runs (140 to 220 atoms): 154 to 970 s each on 60 vCPUs (AMD EPYC).", "r²SCAN+rVV10 single point of a slab in our DFT code (80 atoms): 281 s on 16 vCPUs (Intel Xeon)."]}